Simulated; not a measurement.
{"film": "amorphous In–Ga–Zn oxide (In:Ga:Zn = 4:2:3)", "defect": "two H in an oxygen vacancy", "series": "Pairs of H in oxygen vacancies in amorphous In–Ga–Zn oxide (In:Ga:Zn = 4:2:3), from site to site", "method": "Plane-wave PAW DFT in our DFT code, at the one k-point (¼, ¼, ¼) and at the film's own fixed lattice. r²SCAN found the structures, with the middle of a smooth cutoff at 330 eV in the searches and then at 540 eV. HSE06, DD-PBE0 and HISS are single points at those structures, at 510 eV. DD-PBE0 has 1/ε∞ = 0.267 of exact exchange, by the film's calculated ε∞, and HISS is a double range-separated hybrid. An even number of electrons was relaxed without spin, and then tested for a lower magnetic state in r²SCAN, but in the hybrids only at saddles with a narrow gap. \"HSE06, relaxed\" is no single point, but has each structure converged again in HSE06. At each charge DFT relaxed starting structures about the site, and for a full shell that stayed there a learned potential proposed more. The lowest form at the site was taken, which needn't be the lowest in the cell. Where hops were searched, it then settled, step by step, into any lower minimum that it reaches with its electrons kept, either over less than 0.2 eV or, if that minimum is no hop away, by a way no higher than its lowest hop. Values are for the settled form unless they say otherwise. At charge 0 only forms with both H on metals were searched, and others may lie lower. At +2, which was searched less widely, the pair is H₂, or one H on metal with a hydroxyl near it. A hop moves an O or H by over 1.5 Å to another site, or changes what an H is bonded to. It keeps any trapped electrons at every minimum and saddle on its way, and in r²SCAN has a barrier back of at least 0.15 eV. Its barrier is r²SCAN's highest saddle over the start, with no zero-point energy or correction for images. Where it has several, those within 0.1 eV of that one were tested too, and some lower ones, as where its prefactor is large. Its rate adds the waiting time over any of them that lengthens the wait by a quarter or more in some method. An untested one may still be the slowest. A rate is along that one way, and counts no time in any minimum but the start. A hop's end may fall further. A single hop may be undone, so these aren't the activation energies of diffusion. Climbing-image nudged elastic bands (NEBs) ran towards the likeliest neighbouring minima. A saddle was sought at each hump, and any that converged was relaxed down both sides, until saddles, or NEBs with no hump, joined the two ends, or a few rounds had run. The lowest hops found are given, with each sort of end in turn. Rates are from harmonic transition-state theory with quantum modes and no thermal expansion, times Skodje and Truhlar's tunnelling factor for a parabolic barrier. A prefactor is one saddle's rate divided by exp(−barrier/kT), so it includes the zero-point energy, which the barrier leaves out. Every method's rate has r²SCAN's prefactor, in which any other mode within 15 cm⁻¹ of zero counts as 15. The modes are the whole cell's, at the lower cutoff. Structures and charges are r²SCAN's. In, Ga and Zn count as bonded to O within 2.65, 2.35 and 2.5 Å, and to H within 2.45, 2.2 and 2.25. A bond to O is broken or made if it passes that by 0.15 Å on both sides. Coordinates are in Å from the O, the vacant site, the H or the middle of two H.", "film's_making": "The film is modelled by 6 cubic, periodic and stoichiometric cells of 168 atoms, with no surface and no hydrogen of their own. A learned potential cooled each from a melt, at 10 K/ps from 1,900 to 700 K, at no pressure. 2 more of this film's cells were dropped for beginning to crystallise. r²SCAN relaxed the cells to zero pressure, though a cube keeps a shear stress of about 1 GPa, and aged them: it put a vacancy (neutral, and +2) or a proton at each O, or a hydride beside each metal atom, relaxed, undid that and relaxed again, and kept any form that was over 0.04 eV lower with no O–O or metal–metal bond. A wider search can still find lower ones. A sputtered or ALD film isn't made so, and its structure may differ.", "known_errors": "At 34 sites r²SCAN's search was repeated with twice the effort and another seed. Of their 50 lowest barriers, 37 stayed within 0.05 eV. The rest moved by a median of 24%, and three several-fold, mostly as the defect began in another form. At the full cutoff and with opposite finite differences, 12 hops' r²SCAN prefactors moved by 0.08 of a decade (root mean square; 20%), but the harmonic approximation itself wasn't tested. Converged again in cells eight times as large, in r²SCAN at the lower cutoff, 61 barriers moved by 0.10 eV (root mean square; 12% of their mean), and most where the defect rearranges the film widely. Nine more had saddles whose filled level lay over r²SCAN's conduction edge or within 0.3 eV of it, and at least four of those ionised. Even with their electrons kept at the defect, the nine fell by 25% on average (17% in HSE06 at those structures), and two by over 75%. At the same structures, 31 r²SCAN barriers differed in VASP by 0.05 eV (root mean square; 6%). Against the RPA at the same structures, 36 barriers of defects with H were on average 12% lower in r²SCAN, and 7 to 8% in HSE06 and DD-PBE0, while HISS's scattered by 12%. For 24 of bare vacancies, the root mean square difference was 5% in HSE06 and DD-PBE0, 10% in r²SCAN and 14% in HISS.", "lab_check": "We found no measured barrier or rate that is known to be this defect's, so these values are unchecked. Models of films' anneals and transistors' drift that were built on like calculations have missed their tests against measurements.", "cell": {"atoms": "In32 Ga16 Zn24 O96", "side_Å": 12.91, "film's_density_g/cm³": 6.04}, "site": "cell 5, site 72 (In3), an O that was chosen at random, apart from its cell's others", "charges": [{"charge": "0", "start": {"vacant_O_site_in_the_perfect_film": {"its_metals_(and_how_many_O_each_has)": "In at 2.07 Å (5 O), In at 2.10 Å (6 O), In at 2.17 Å (6 O)", "Bader_charge_e": -1.3, "electron's_potential_energy_over_the_mean_at_O_eV": 0.39}, "hydrogen_is": "two H on metals", "hydrogen": [{"nearest_O_Å": 2.562, "its_metals": "In at 1.87 Å (5 O), In at 2.08 Å (4 O), Zn at 2.17 Å (4 O)", "other_H_Å": 2.527, "Bader_charge_e": -0.47}, {"nearest_O_Å": 2.461, "its_metals": "In at 1.89 Å (5 O), In at 1.93 Å (4 O)", "other_H_Å": 2.527, "Bader_charge_e": -0.47}]}, "search": "31 relaxations at neighbouring places, 14 NEBs and 21 saddles", "ionising": "It can give electrons to the conduction band, as it becomes one H on metal and a hydroxyl. In r²SCAN the lowest such way found has its top 0.80 eV over the start. That is only an upper bound, and has no rate, since the band lies well over its true edge at this k-point. That way is lower than any hop that was found at this charge, so in r²SCAN it would probably ionise first.", "hops": [{"hop": "from two H on metals to H₂", "saddles_on_the_way": 2, "H_moves_Å": [3.8, 1.34], "film's_change": {"furthest_move": "In by 1.46 Å", "move_over_0.5_Å": "1 In", "bonds_broken": "3 In–O", "bonds_made": "4 In–O"}, "saddle": {"its_unstable_mode_moves_most": "H", "hydrogen": [{"nearest_O_Å": 2.552, "its_metals": "In at 2.06 Å (5 O), In at 2.34 Å (5 O)", "other_H_Å": 1.024, "Bader_charge_e": -0.18}, {"nearest_O_Å": 2.556, "its_metals": "In at 1.88 Å (5 O)", "other_H_Å": 1.024, "Bader_charge_e": -0.26}], "atoms_within_3.5_Å_of_the_moving_H_xyz": "H 0.00 0.00 0.00; H -0.60 0.82 0.14; In 1.97 0.08 -0.58; In -0.18 -2.17 0.83; O -1.77 -1.74 -0.59; In -0.71 2.55 -0.59; O -0.43 0.82 2.69; O 1.50 2.23 -0.95; Zn -2.37 -0.30 -1.76; O 1.31 -1.71 2.19; O 2.66 1.08 1.25; O -2.16 1.59 -1.90; In 1.19 2.04 2.30; Zn -0.64 -2.51 -2.04; O 1.76 0.32 -2.82", "imaginary_wavenumber_cm⁻¹": 796}, "end": {"hydrogen_is": "H₂", "hydrogen": [{"nearest_O_Å": 2.372, "other_H_Å": 0.754, "Bader_charge_e": -0.07}, {"nearest_O_Å": 2.025, "other_H_Å": 0.754, "Bader_charge_e": 0.04}], "trapped_electrons": {"of_the_highest_filled_level": "In with 3 O has 22% (and gains 0.72 e), In with 5 O has 14% (and gains 0.39 e)", "closest_of_those_metals": "In–In at 2.79 Å, against 3.51 in the perfect film"}}, "end_over_the_start_eV": {"r²SCAN": -0.15, "HSE06": -0.13, "DD-PBE0": -0.11, "HISS": -0.02, "HSE06, relaxed": -0.13}, "barrier_eV": {"r²SCAN": 0.98, "HSE06": 1.1, "DD-PBE0": 1.14, "HISS": 1.29, "HSE06, relaxed": 1.11}, "barrier's_range_across_methods": {"eV": 0.31, "percent_of_their_mean": 28}, "zero-point_change_eV": -0.07, "rates": {"100 °C": {"prefactor_THz": 170.0, "log10_of_the_rate_per_second": {"HSE06": -0.7, "DD-PBE0": -1.2, "HISS": -3.2, "HSE06, relaxed": -0.7}, "range_in_decades": 2.5, "H's_rate_over_D's": 2.2}, "250 °C": {"prefactor_THz": 98.0, "log10_of_the_rate_per_second": {"HSE06": 3.4, "DD-PBE0": 3.0, "HISS": 1.6, "HSE06, relaxed": 3.3}, "range_in_decades": 1.8, "H's_rate_over_D's": 1.8}, "400 °C": {"prefactor_THz": 76.0, "log10_of_the_rate_per_second": {"HSE06": 5.6, "DD-PBE0": 5.3, "HISS": 4.2, "HSE06, relaxed": 5.6}, "range_in_decades": 1.4, "H's_rate_over_D's": 1.6}}, "notes": ["At the saddle, in r²SCAN, the highest filled level lies over the conduction edge or within 0.3 eV of it, so in a larger cell the band may take its electrons."]}, {"hop": "H moves among the metals", "saddles_on_the_way": 2, "H_moves_Å": [0.96, 3.84], "film's_change": {"furthest_move": "O by 0.45 Å", "bonds_broken": "1 In–O, 1 Ga–O and 1 Zn–O", "bonds_made": "2 In–O"}, "saddle": {"its_unstable_mode_moves_most": "H", "hydrogen": [{"nearest_O_Å": 2.624, "its_metals": "In at 1.88 Å (5 O), In at 1.95 Å (4 O)", "other_H_Å": 3.872, "Bader_charge_e": -0.48}, {"nearest_O_Å": 2.407, "its_metals": "Zn at 1.63 Å (4 O)", "other_H_Å": 3.872, "Bader_charge_e": -0.4}], "atoms_within_3.5_Å_of_the_moving_H_xyz": "H 0.00 0.00 0.00; Zn 1.11 0.17 -1.18; Zn -0.85 0.80 2.02; O -1.26 1.96 0.59; O 2.01 -1.40 0.06; O -0.67 -1.34 2.02; O -0.45 -0.28 -2.53; Zn 0.54 -2.40 0.94; O 1.49 2.14 -1.29; In -1.62 -1.81 -1.70; In -0.55 2.84 -1.18; O -0.83 -3.15 -0.33; O -3.15 -0.84 -0.49; Zn -2.54 -1.40 1.64; In -3.16 1.33 -0.10; In 3.03 -0.61 1.60", "imaginary_wavenumber_cm⁻¹": 197}, "end": {"hydrogen_is": "two H on metals", "hydrogen": [{"nearest_O_Å": 2.6, "its_metals": "In at 1.87 Å (5 O), In at 1.94 Å (4 O)", "other_H_Å": 4.446, "Bader_charge_e": -0.47}, {"nearest_O_Å": 2.325, "its_metals": "Zn at 1.83 Å (4 O), In at 1.92 Å (5 O)", "other_H_Å": 4.446, "Bader_charge_e": -0.42}]}, "end_over_the_start_eV": {"r²SCAN": 0.99, "HSE06": 0.98, "DD-PBE0": 0.98, "HISS": 0.98, "HSE06, relaxed": 0.98}, "barrier_eV": {"r²SCAN": 1.29, "HSE06": 1.33, "DD-PBE0": 1.34, "HISS": 1.37, "HSE06, relaxed": 1.33}, "barrier's_range_across_methods": {"eV": 0.08, "percent_of_their_mean": 6}, "zero-point_change_eV": -0.02, "rates": {"100 °C": {"prefactor_THz": 20.0, "log10_of_the_rate_per_second": {"r²SCAN": -4.1, "HSE06": -4.7, "DD-PBE0": -4.8, "HISS": -5.3, "HSE06, relaxed": -4.7}, "range_in_decades": 1.1, "H's_rate_over_D's": 1.2}, "250 °C": {"prefactor_THz": 20.0, "log10_of_the_rate_per_second": {"r²SCAN": 0.9, "HSE06": 0.4, "DD-PBE0": 0.4, "HISS": 0.1, "HSE06, relaxed": 0.5}, "range_in_decades": 0.8, "H's_rate_over_D's": 1.2}, "400 °C": {"prefactor_THz": 20.0, "log10_of_the_rate_per_second": {"r²SCAN": 3.6, "HSE06": 3.3, "DD-PBE0": 3.3, "HISS": 3.0, "HSE06, relaxed": 3.3}, "range_in_decades": 0.6, "H's_rate_over_D's": 1.2}}}, {"hop": "from two H on metals to one H on metal and a hydroxyl", "saddles_on_the_way": 1, "H_moves_Å": [2.32, 0.44], "film's_change": {"furthest_move": "In by 0.51 Å", "move_over_0.5_Å": "1 In", "bonds_broken": "1 In–O"}, "saddle": {"its_unstable_mode_moves_most": "H", "hydrogen": [{"nearest_O_Å": 1.407, "next_O_Å": 2.56, "between_those_O_Å": 2.97, "nearest_O's_metals": "Ga at 1.88 Å (4 O), In at 2.15 Å (5 O), In at 2.27 Å (5 O)", "its_metals": "In at 1.95 Å (5 O), In at 2.25 Å (3 O)", "other_H_Å": 3.411, "Bader_charge_e": 0.0}, {"nearest_O_Å": 2.495, "its_metals": "In at 1.86 Å (5 O), In at 1.92 Å (3 O)", "other_H_Å": 3.411, "Bader_charge_e": -0.46}], "atoms_within_3.5_Å_of_the_moving_H_xyz": "H 0.00 0.00 0.00; O 1.39 -0.11 0.19; In 0.43 1.86 -0.38; In -1.83 0.68 1.12; O -0.45 -0.06 2.52; O -0.59 -2.64 0.50; Zn -2.20 -0.98 -1.45; In 1.59 -0.31 2.33; O -0.64 -1.83 -2.27; Ga 2.77 -0.68 -0.94; Zn 0.59 -2.91 -1.04; O 0.17 1.98 -2.56; O 0.95 2.71 1.57; O -3.38 -0.12 -0.06; H -2.38 2.40 0.46", "imaginary_wavenumber_cm⁻¹": 1428}, "end": {"hydrogen_is": "one H on metal and a hydroxyl", "hydrogen": [{"nearest_O_Å": 0.982, "next_O_Å": 2.06, "between_those_O_Å": 3.02, "nearest_O's_metals": "Ga at 1.95 Å (4 O), In at 2.28 Å (5 O), In at 2.32 Å (5 O)", "other_H_Å": 5.098, "Bader_charge_e": 0.6}, {"nearest_O_Å": 2.421, "its_metals": "In at 1.82 Å (5 O), In at 2.05 Å (3 O)", "other_H_Å": 5.098, "Bader_charge_e": -0.45}], "trapped_electrons": {"of_the_highest_filled_level": "In with 5 O has 18% (and gains 0.55 e), In with 3 O has 16% (and gains 0.63 e)", "closest_of_those_metals": "In–In at 2.76 Å, against 3.51 in the perfect film"}}, "end_over_the_start_eV": {"r²SCAN": 0.04, "HSE06": -0.05, "DD-PBE0": -0.03, "HISS": 0.1, "HSE06, relaxed": -0.05}, "barrier_eV": {"r²SCAN": 1.44, "HSE06": 1.44, "DD-PBE0": 1.47, "HISS": 1.66, "HSE06, relaxed": 1.45}, "barrier's_range_across_methods": {"eV": 0.22, "percent_of_their_mean": 15}, "zero-point_change_eV": -0.06, "rates": {"100 °C": {"prefactor_THz": 620.0, "log10_of_the_rate_per_second": {"r²SCAN": -4.7, "HSE06": -4.7, "DD-PBE0": -5.1, "HISS": -7.6, "HSE06, relaxed": -4.7}, "range_in_decades": 2.9, "H's_rate_over_D's": 5.5}, "250 °C": {"prefactor_THz": 140.0, "log10_of_the_rate_per_second": {"r²SCAN": 0.3, "HSE06": 0.3, "DD-PBE0": 0.0, "HISS": -1.8, "HSE06, relaxed": 0.2}, "range_in_decades": 2.1, "H's_rate_over_D's": 2.3}, "400 °C": {"prefactor_THz": 94.0, "log10_of_the_rate_per_second": {"r²SCAN": 3.2, "HSE06": 3.2, "DD-PBE0": 3.0, "HISS": 1.6, "HSE06, relaxed": 3.2}, "range_in_decades": 1.6, "H's_rate_over_D's": 1.8}}, "notes": ["At the end, in r²SCAN, the highest filled level lies over the conduction edge or within 0.3 eV of it, so in a larger cell the band may take its electrons."]}]}], "note_on_the_runs": "A run of rough relaxations has up to four, with the time of all and the steps of the longest.", "run_times": ["rough r²SCAN relaxations of a search, in our DFT code, 8 runs (169 atoms): 243 to 677 s each on 8 vCPUs (AMD EPYC).", "rough r²SCAN bands, with their saddles and descents, in our DFT code, 14 runs (169 atoms): 282 to 2,529 s each on 8 vCPUs (AMD EPYC).", "r²SCAN saddle search and single point, in our DFT code, 4 runs (169 atoms): 217 to 293 s each on 8 vCPUs (AMD EPYC).", "single points in HSE06, DD-PBE0, HISS, with the search for lower states, in our DFT code, 6 runs (169 atoms): 39 to 123 s each on one H200.", "HSE06 saddle search and single point, in our DFT code, 3 runs (169 atoms): 28 to 36 s each on one H200.", "r²SCAN relaxation and single point, in our DFT code, 3 runs (169 atoms): 216 to 304 s each on 8 vCPUs (AMD EPYC).", "HSE06 relaxation and single point, in our DFT code, 3 runs (169 atoms): 28 to 30 s each on one H200.", "the whole cell's rough r²SCAN force constants, by finite differences, in our DFT code, 4 runs (169 atoms): 156 to 182 s each on one H200."]}